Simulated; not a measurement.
{"property": "nucleation of a metal on a surface: a small cluster, flat against heaped", "metal": "Au", "atoms": 4, "substrate": "bare Si(100), with buckled dimers (p(2×2))", "series": ["Au clusters on bare Si(100), with buckled dimers (p(2×2)), by the number of atoms", "Clusters of 4 atoms on bare Si(100), with buckled dimers (p(2×2)), by the metal", "Clusters of 4 Au atoms, by the substrate"], "slab": "The slab was cut from the bulk crystal, with 7 atomic layers and an H-capped back. The lowest 2 layers and their H are held. Its cell has 72 atoms. The p(2×2) buckling stands in for the real face's closely related c(4×2).", "method": "Plane-wave PAW DFT, with a dipole correction, a 2×2 k-mesh shifted off Γ and 0.03 eV of Gaussian smearing, from which the energies are extrapolated to none. r²SCAN+rVV10 (cutoff 510 eV) chose the structures. PBEsol (510 eV) and rev-vdW-DF2 (510 eV) relaxed those again wherever they give a value, with no wider search. All are on r²SCAN+rVV10's lattice. HSE06+D3(BJ) (510 eV) gives single points on r²SCAN+rVV10's structures. In the DFT code each final energy had a search for lower electronic states with collinear spins, which doesn't try every magnetic order. There is no spin–orbit, zero-point or thermal term, and no vibrations were calculated. The free atom is in each method's lowest state, which needn't be the real atom's.", "search": "The learned potentials PET-MAD-S v1.6.0 and PET-OMat-S v1.0.0 (with D3) and a third one relaxed 450 random, grown and altered starts, and any that split or came within 4.3 Å of its periodic image was dropped. r²SCAN+rVV10 at 450 eV on a 1×1 k-mesh shifted off Γ began to relax 20 of their low structures, and went on with 8, of which 4 had the full settings. A potential also chose some of the relaxations' steps, but every structure here ends on DFT's own forces (at most 0.06 eV/Å, or 0.08 in the other relaxed methods).", "definitions": "A cluster is heaped if an atom sits on top of others, or stands over 1.2 Å above one and clearly further from the slab, so an upright one counts. Any other is called flat, and can be tilted, puckered or even three-dimensional. Either may be a saddle. One under which a bond of the slab has parted counts apart, as reacted. Reactions, alloying and defects weren't searched for. But for their difference, the energies are of the lower of flat and heaped, and a positive binding is a gain.", "known_errors": "This method missed our own marks against measurements. In r²SCAN+rVV10, dimers' binding on metals had a median error of 47% (0.09 eV; always guessing the measured median gives 34%), too strong in 6 of 14, with the right sign in 10 of 11 changes over 0.1 eV. Lone atoms' binding, nearly all on metals, had a median error of 26% (0.53 eV; always guessing the measured median gives 15%), too strong in 21 of 26, with the right sign in 48 of 62 changes over 0.1 eV. Whether the flat cluster of six is the lower gave the observed wetting in 50 of 59 pairs, and wrongly said 'wets' in 9 and 'does not wet' in 0, while guessing that metals alone are wetted gets 50. No nitride, silica or passivated face was among these. A search of twice the effort from another seed, on 25 random pairs of this sort, ended over 0.1 eV lower for 8 of 129 structures and as much higher for 1 (by at most 1.2 eV, or 11% of that one's binding against free atoms). It found 6 forms that the first hadn't, and missed 3. With a denser mesh (and a metal one layer thicker) or a wider sheet, the binding per atom of 12 clusters of four against free atoms moved by at most 0.09 eV (2%). Heaped less flat moved by at most 0.11 eV (10% of its mean size), but for one case whose new search missed the lowest heap, by 2.0 eV.", "doubts": ["Some of these results are doubtful; see the notes after them."], "energies_eV": {"heaped less flat, for the whole cluster (positive if flat is lower)": {"r²SCAN+rVV10": 0.8, "PBEsol": 1.02, "rev-vdW-DF2": 0.8, "HSE06+D3(BJ)": 0.71}, "binding per atom, against lone adatoms": {"r²SCAN+rVV10": -0.02, "PBEsol": 0.1, "rev-vdW-DF2": 0.03, "HSE06+D3(BJ)": -0.01}, "binding of the last atom, against a lone adatom": {"r²SCAN+rVV10": -0.13, "PBEsol": 0.37, "rev-vdW-DF2": 0.17}, "energy per atom over the bulk metal": {"r²SCAN+rVV10": 0.09, "PBEsol": 0.04, "rev-vdW-DF2": 0.01}, "binding per atom, against free atoms": {"r²SCAN+rVV10": 3.73, "PBEsol": 3.69, "rev-vdW-DF2": 3.36, "HSE06+D3(BJ)": 3.38}, "binding against two clusters, of 2 and 2 atoms": {"r²SCAN+rVV10": -0.34, "PBEsol": 0.17, "rev-vdW-DF2": -0.1, "HSE06+D3(BJ)": -0.29}}, "agreement_on_the_sign": {"heaped less flat, for the whole cluster (positive if flat is lower)": "all 4 methods agree", "binding per atom, against lone adatoms": "too close to tell, as a value is within 0.04 eV of zero"}, "reacted_over_the_lowest_intact_in_r²SCAN+rVV10_eV": -0.49, "structures_in_r²SCAN+rVV10": {"surface_cell_ang": [[10.87, 0.0], [0.0, 10.87]], "flat": {"shape": "planar", "raised_atoms": 0, "distances_between_neighbours_ang": [2.73, 2.82, 2.93, 3.03], "each_atom's_nearest_in_the_slab_ang": ["Si 2.37, Si 2.68", "Si 2.43, Si 2.46", "Si 2.33", "Si 2.44, Si 2.52"], "heights_over_the_clean_slab's_highest_atom_but_H_ang": [1.38, 1.39, 0.96, 0.78], "largest_move_of_a_slab_atom_but_H_ang": 0.76, "atoms'_Hirshfeld_moments_muB": [0.0, 0.2, 0.0, 0.0], "moment_of_the_cell_muB": 0.0, "highest_filled_and_lowest_empty_level_on_the_mesh_from_the_vacuum_eV": [-5.14, -4.66], "binding_within_the_cluster_lifted_off_and_frozen_eV": 5.41, "binding_of_that_frozen_cluster_to_the_slab_eV": 9.49, "distance_to_its_periodic_image_ang": 6.7, "atoms_from_its_middle_ang": ["Au 0.09 -0.46 0.25", "Au 2.34 -2.34 0.26", "Au -2.43 0.50 -0.16", "Au 0.00 2.30 -0.35"], "nearest_slab_atoms_ang": ["Si -4.16 1.53 -1.35", "Si -0.62 -1.94 -1.47", "Si 3.50 -0.95 -1.36", "Si -1.37 4.07 -1.32", "Si 1.10 -3.62 -1.43", "Si 1.77 0.84 -1.39", "Si 2.82 -2.74 -2.76", "Si 0.26 -0.23 -2.85", "Si -2.57 2.60 -2.73"]}, "heaped": {"shape": "three-dimensional", "raised_atoms": 1, "distances_between_neighbours_ang": [2.64, 2.65, 2.82, 2.83, 3.13, 3.16], "each_atom's_nearest_in_the_slab_ang": ["Si 2.29", "Si 2.29", "Si 2.43, Si 2.48", "Si 4.46"], "heights_over_the_clean_slab's_highest_atom_but_H_ang": [1.66, 1.63, 0.94, 3.41], "largest_move_of_a_slab_atom_but_H_ang": 0.9, "atoms'_Hirshfeld_moments_muB": [0.0, 0.0, 0.0, 0.0], "moment_of_the_cell_muB": 0.0, "highest_filled_and_lowest_empty_level_on_the_mesh_from_the_vacuum_eV": [-5.15, -4.68], "binding_within_the_cluster_lifted_off_and_frozen_eV": 5.38, "binding_of_that_frozen_cluster_to_the_slab_eV": 8.73, "distance_to_its_periodic_image_ang": 8.0, "atoms_from_its_middle_ang": ["Au 1.72 -0.28 -0.25", "Au -0.27 1.73 -0.28", "Au -1.18 -1.22 -0.97", "Au -0.26 -0.23 1.50"], "nearest_slab_atoms_ang": ["Si 3.00 -0.51 -2.13", "Si -0.59 3.07 -2.11", "Si 0.10 -2.93 -2.11", "Si -2.96 0.15 -2.03"]}, "reacted": {"shape": "planar", "distances_between_neighbours_ang": [2.73, 2.8, 2.89, 3.0], "each_atom's_nearest_in_the_slab_ang": ["Si 2.38, Si 2.65", "Si 2.31", "Si 2.41, Si 2.43", "Si 2.33, Si 2.36"], "heights_over_the_clean_slab's_highest_atom_but_H_ang": [1.36, 1.2, 0.91, 1.13], "slab_bonds_parted": {"Si–Si": 1}, "largest_move_of_a_slab_atom_but_H_ang": 1.29, "atoms'_Hirshfeld_moments_muB": [0.0, 0.0, 0.0, 0.0], "moment_of_the_cell_muB": 0.0, "highest_filled_and_lowest_empty_level_on_the_mesh_from_the_vacuum_eV": [-5.21, -4.52], "distance_to_its_periodic_image_ang": 5.5, "atoms_from_its_middle_ang": ["Au -0.03 -0.92 0.21", "Au -2.59 0.00 0.05", "Au -0.23 1.84 -0.24", "Au 2.85 -0.92 -0.02"], "nearest_slab_atoms_ang": ["Si -4.07 0.96 -1.44", "Si 4.51 -2.15 -1.10", "Si 1.55 0.57 -1.30", "Si -0.51 -2.59 -1.42", "Si -1.37 3.61 -1.41", "Si 0.39 -0.86 -2.77", "Si -2.41 1.99 -2.77"]}}, "states_in_HSE06+D3(BJ)": {"flat": {"moment_of_the_cell_muB": 0.0, "highest_filled_and_lowest_empty_level_on_the_mesh_from_the_vacuum_eV": [-5.23, -4.46]}, "heaped": {"moment_of_the_cell_muB": 0.0, "highest_filled_and_lowest_empty_level_on_the_mesh_from_the_vacuum_eV": [-5.16, -4.39]}, "clean slab": {"band_edges_from_the_vacuum_on_a_2x2_mesh_through_Gamma_eV": [-5.52, -4.79]}, "D3's_part_of_heaped_less_flat_which_can_jump_with_coordination_eV": 0.13}, "lone_adatom": {"binding_against_the_free_atom_eV": {"r²SCAN+rVV10": 3.75, "PBEsol": 3.59, "rev-vdW-DF2": 3.33, "HSE06+D3(BJ)": 3.39}, "in_r²SCAN+rVV10": {"each_atom's_nearest_in_the_slab_ang": ["Si 2.40, Si 2.44"], "heights_over_the_clean_slab's_highest_atom_but_H_ang": [0.76], "largest_move_of_a_slab_atom_but_H_ang": 0.86, "bader_charge_e": -0.5, "atoms'_Hirshfeld_moments_muB": [0.0], "moment_of_the_cell_muB": 1.0, "highest_filled_and_lowest_empty_level_on_the_mesh_from_the_vacuum_eV": [-5.2, -4.73]}}, "free_atom's_unpaired_electrons": {"r²SCAN+rVV10": 1.0, "PBEsol": 1.0, "rev-vdW-DF2": 1.0, "HSE06+D3(BJ)": 1.0}, "bulk_metal_cohesive_energy_eV": {"r²SCAN+rVV10": 3.82, "PBEsol": 3.73, "rev-vdW-DF2": 3.37}, "clean_slab_in_r²SCAN+rVV10": {"band_edges_from_the_vacuum_on_a_2x2_mesh_through_Gamma_eV": [-5.36, -4.98]}, "other_runs": "Those of the lone adatom, the clean slab and the other references are in this pair's record of two atoms, and each smaller cluster's in its own.", "notes_on_the_results": {"doubts": ["Under the lone adatom, a slab atom over 4.5 Å away moved by 0.5 Å, so its energy may include a change of the surface itself.", "Under the flat cluster of 3, a slab atom over 4.5 Å away moved by 0.5 Å, so its energy may include a change of the surface itself.", "Under the heaped cluster, a slab atom over 4.5 Å away moved by 0.5 Å, so its energy may include a change of the surface itself.", "With 3 and 4 Au a reacted structure lies lower in r²SCAN+rVV10, so the intact ones that the energies use are only metastable.", "The program questioned the state or energy of the lone adatom in HSE06+D3(BJ) (dispersion_reference_change) and the clean slab in HSE06+D3(BJ) (dispersion_reference_change)."]}, "run_times": ["relaxations with a learned potential, and not DFT, 5 runs (76 atoms): 1 to 23 s each on one shared H100.", "search for a cluster's structures on the learned potential PET-MAD-S v1.6.0 (76 atoms): 417 s on 8 vCPUs (AMD EPYC).", "search for a cluster's structures on the learned potential PET-OMat-S v1.0.0 (76 atoms): 268 s on 8 vCPUs (AMD EPYC).", "r²SCAN+rVV10 points of a first look at a cluster, in the DFT code, 10 runs (76 atoms): 79 to 502 s each on 8 vCPUs (AMD EPYC, AMD EPYC 9755, Intel Xeon).", "r²SCAN+rVV10 points of a first look at a cluster (first steps chosen on PET-MAD-S v1.6.0, corrected to them), in the DFT code, 5 runs (76 atoms): 84 to 212 s each on 8 vCPUs (AMD EPYC, AMD EPYC 9755, Intel Xeon).", "r²SCAN+rVV10 points of a first look at a cluster (first steps chosen on PET-OMat-S v1.0.0, corrected to them), in the DFT code, 5 runs (76 atoms): 91 to 203 s each on 8 vCPUs (AMD EPYC, Intel Xeon).", "r²SCAN+rVV10 points that relax a cluster (first steps chosen on PET-MAD-S v1.6.0, corrected to them), in the DFT code, 5 runs (76 atoms): 105 to 309 s each on 8 vCPUs (AMD EPYC, AMD EPYC 9755).", "r²SCAN+rVV10 points that relax a cluster (first steps chosen on PET-OMat-S v1.0.0, corrected to them), in the DFT code (76 atoms): 181 s on 8 vCPUs (AMD EPYC).", "r²SCAN+rVV10 points that relax a cluster, in the DFT code (76 atoms): 38 s on 8 vCPUs (AMD EPYC).", "r²SCAN+rVV10 points that relax a cluster, with the search for lower states (first steps chosen on PET-MAD-S v1.6.0, corrected to them), in the DFT code, 3 runs (76 atoms): 178 to 304 s each on 16 vCPUs (AMD EPYC, Intel Xeon).", "r²SCAN+rVV10 points that relax a cluster, with the search for lower states, in the DFT code (76 atoms): 327 s on 16 vCPUs (Intel Xeon Platinum 8488C).", "PBEsol points that relax a cluster, with the search for lower states (first steps chosen on PET-MAD-S v1.6.0, corrected to them), in the DFT code, 2 runs (76 atoms): 250 to 269 s each on 16 vCPUs (AMD EPYC 9755, Intel Xeon).", "rev-vdW-DF2 points that relax a cluster, with the search for lower states (first steps chosen on PET-MAD-S v1.6.0, corrected to them), in the DFT code, 2 runs (76 atoms): 149 to 349 s each on 16 vCPUs (AMD EPYC, AMD EPYC 9755).", "HSE06+D3(BJ) single point of a cluster on its slab, with the search for lower states, in the DFT code, 2 runs (76 atoms): 711 to 1,231 s each on 32 vCPUs (AMD EPYC 9755, Intel Xeon).", "r²SCAN+rVV10 single points of a cluster lifted off its slab, with the search for lower states, in the DFT code, 2 runs (4 atoms): 138 to 494 s each on 8 vCPUs (AMD EPYC 9755, Intel Xeon)."]}